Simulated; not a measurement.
{"formula": "RaMnBi2", "space_group": "I4/mmm", "property": "plasma frequency and Fermi velocity", "method": {"name": "r²SCAN+rVV10", "program": "The DFT code and BoltzTraP2 26.3.1", "known_error": "In our tests on 28 metals, its plasma frequencies missed the measured ones by 13% in the median and were mostly too high, most of all in the magnets Fe and FeSn, at 1.7 and 2.6 times the measured."}, "notes": ["These are the figures of the magnetic order that is given, and can change much with that order.", "The remaining notes are on the crystal's structure and ground state.", "Nearly all the compounds of Ra from which the hull is built are copies of like elements' compounds, so a missing competing phase is likelier than usual.", "r²SCAN+rVV10 can give a metal moments that are too large, or that the real one lacks, and can choose the wrong order."], "caution": "Some of these results are doubtful; see the notes after them.", "structure": {"cell": {"a": 4.643, "c": 25.319}, "sites": [["Ra", "4e", 0, 0, 0.1146], ["Mn", "4d", 0, 0.5, 0.25], ["Bi", "4c", 0, 0.5, 0], ["Bi", "4e", 0, 0, 0.3157]], "relaxed_in": "r²SCAN+rVV10", "starting_structure": "a guess, made by putting other elements into another crystal's structure, with its cell estimated from like compounds, by learned potentials and a fit to DFT's volumes"}, "values": {"plasma_frequency_eV": null, "rms_fermi_velocity_1e5_m_per_s": null, "resistivity_times_mean_free_path_1e-16_ohm_m2": null}, "ground_state": {"method": "r²SCAN+rVV10", "program": "dft", "energy_above_hull_meV_per_atom": 0, "magnetic_order": "antiferromagnetic"}, "notes_on_the_results": {"notes": ["The sums over the Fermi surface are at 300 K, without spin–orbit coupling. The plasma frequency is Drude's, unscreened. All electrons are taken to have one mean free path λ, which isn't calculated. Correlations that make electrons heavier are left out. The figures below failed a check, so they are only a guide, and aren't given as values.", "The plasma frequency is 4.12 eV in the ab plane and 0.39 along c, with a root mean square of 3.37. The root-mean-square velocity is 8.55 × 10⁵ m/s. On their own k-mesh, these sums have 0.20 states per eV and atom at the Fermi level.", "The resistivity times λ is 37.9 × 10⁻¹⁶ Ω m² in the ab plane and 874 along c, with a harmonic mean of 55.6.", "These figures aren't settled: between the two densest k-meshes that were used, the lowest, the middle and the highest plasma frequency differ by 0.22, 0.58 and 0.58 eV, and their root mean square by 14%.", "These figures fail our check of the slopes at some points, where the interpolated ones are about 8% too shallow.", "The remaining notes are on the crystal's structure and ground state.", "The ground state's bands, in r²SCAN+rVV10, touch or overlap only slightly, and that functional can close a real gap."]}, "run_times": {"this_property": ["r²SCAN+rVV10 single point with band energies, 26 runs (8 atoms, 324 k-points, spin-polarised): from 90 s (bands at 40 k-points) to 10 min (bands at 1,008 k-points) on 16 vCPUs (Intel Xeon), summing to 2.4 h.", "BoltzTraP2, band interpolation and Boltzmann transport, 5 runs (8 atoms, 8 bands): from 5 s (40 irreducible k-points) to 16 s (1,223 irreducible k-points) on 4 vCPUs (Intel Xeon), summing to 50 s.", "BoltzTraP2, band interpolation and Boltzmann transport, 2 runs (8 atoms, 8 bands): 2.7 min (3,553 irreducible k-points) and 9.7 min (10,074 irreducible k-points) on 32 vCPUs (AMD EPYC).", "Together these used 44 vCPU-hours."]}}